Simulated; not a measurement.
{"series": "Thermal ALD from Ti(N(CH3)2)3Cp and Si2H6", "what_changes": "the film or its face", "about": "These values are gathered from the members' own records, and the series may have further members that aren't given here. A pair of members is compared in the methods that have both. The methods disagree on it if two put it in opposite orders, each by more than any stated margin, and it's otherwise too close to tell if one is within that margin. Signs are counted likewise. A percentage is null where the mean size is within the margin. Agreement between methods doesn't show that they're right.", "quantities": [{"quantity": "the lowest temperature at which one dose of the precursor by itself leaves a C atom a nm² in broken ligands, in K", "methods_and_checks": ["Our own mean-field simulations of thermal ALD on one face of the film, every 25 °C from 50 to 650 °C, with rate constants from plane-wave DFT: rev-vdW-DF2's structures and vibrations, and each functional's single points. Doses are 10 Pa of the precursor for 2 s and 100 Pa of each co-reactant for 10 s. optB88-vdW is close kin to rev-vdW-DF2, and RPBE has no dispersion, which can give a molecule a false barrier to landing. The model has only the film's own surface and buries free carbon only where a quantity says so, so it can miss the decomposition that ends a real window. It assumes that by-products never return, so that an uphill cycle can run, that a dose of Si or B limits itself, and that just one layer of a compound film can react in a cycle, and mixes freely. It also assumes that H and a co-reactant's own species don't crowd the precursor's, though in DFT's layers they do. Many windows rest on that, so a note gives rev-vdW-DF2's value with shared crowding where it differs. Each cycle has its own list of steps, whose choice can change a carbon-bearing precursor's growth hundreds of times, and decide whether there is any. A full layer can jam, since a step's products need their whole size in it, which can give a false lack of growth. Growth can be very sensitive to those sizes: making one residue 7% smaller cut one cycle's a hundredfold, and giving fragments that differ only in H their own sizes, in place of one, moved some onsets by over 200 K, in several functionals alike. Growth counts as the film's where it's near its composition, the precursor doesn't go on depositing with its residues, and no one foreign solid stays favoured, with over one atom a nm² of its foreign elements on the face, through all the doses (in unlimited growth, the precursor's) of the last cycle, or of most of the last ones where they swing. One usually is after some dose, so a real film may be impure. Growth doesn't count as self-limited where a longer dose of the precursor, or of a co-reactant with Al or Zn, was found to raise the deposit steeply, to several layers. All four functionals put every checked deposition from a halide, a carbonyl or RuO4 too far uphill, by about half of its enthalpy's mean size, so a lack of growth, or etching, may be false even where they agree. This model missed our pass mark against published processes (70% of each outcome right, and temperatures within 50 K, better than guessing their median and 75% in order). So did an earlier version, whose cases guided its changes. It ran at its own doses, on flat faces, and is fitted to no case, but wasn't built blind to any. Growth counted, self-limited or not, at any temperature that the paper tried, unless one foreign solid stayed favoured. The figures are rev-vdW-DF2's. Its new cases are too few for a pass. Of 6 processes that grew the metal, it grew it in 3, but all of those are just old cases with one more dose. In 6 that grew an oxide or a nitride, it grew no metal, but nothing else either. For 7 precursors, its temperatures of decomposition were a mean 219 K from the published ones (42% of the absolute temperature; +162 K with its sign), or 120 K (23%; +40 K) if their carbon can become graphite, against 85 K for guessing their median. Many of the published ones are only upper bounds, and one is disputed. On the old cases, which are no test of the changes, it grew the metal in 19 of the 24 that did (RPBE in 4, and rev-vdW-DF2 in 2 if every adsorbate crowds every other), and wrongly in 3 of the 11 that didn't. It was off by 78 K (16%; +58 K) in 18 lowest reported temperatures of growth, against 47 K for guessing, and by 267 K (50%; +255 K) in 8 of decomposition, or 126 K (24%; +37 K) with graphite, against 86 K. Temperatures outside 50 to 650 °C count as those ends, and without graphite 9 of the 15 precursors didn't decompose below 650 °C. Most of the processes that grew the metal burn the ligands of Ru, Rh or Ir, and none confirms the model's growth from a chloride, or of a silicide or an aluminide. The model also missed our pass mark on published processes for Co, Cu, Ni, Pt, W and four nitrides, with no silicide or aluminide among them. They were listed beforehand, but the model was then changed after runs on closely related cycles, and a few weren't calculated. In rev-vdW-DF2 it grew the metal in 13 of 15 that did (7 if every adsorbate crowds every other, and 4 in RPBE), though two of those were only a Cu precursor's own decomposition. The count stayed at 13 until more of nitrogen's steps were added, which made it 14, but that came after these results had been seen, so the gain is no test. It grew the metal in just 2 of 12 more that had been set aside as poorer tests. It grew a conducting nitride in 2 of 10 that did, and only from 450 °C. Of 28 that gave an oxide, another nitride or nothing, it wrongly grew the conductor in 11 (4 with that crowding), and nothing in 14. With O₂ or O₃ as the only co-reactant, all 12 processes of Co, Cu, Ni and W really gave oxides, but it gave the metal in 7. It was off by a mean 122 K (23% of the absolute temperature; +89 K with its sign) in 11 lowest reported temperatures of growth, most of all on the nitrides, against 79 K for guessing their median. In 11 temperatures of decomposition, many only bounds and none on Cu or Ni, it was off by 264 K (51%; +264 K), or 135 K (26%; +84 K) with graphite, against 66 K. Those figures count as 650 °C the 2 that didn't grow below that, and the 7 that didn't decompose (1 with graphite)."], "members": [{"member": "C49-TiSi₂(021)", "note": "None up to 923 K in RPBE. Perhaps lower in rev-vdW-DF2, r²SCAN+rVV10 and optB88-vdW. With shared crowding, none. The precursor's carbon has no sink in the model's main runs, so any that stays shuts the face, and limits the growth by assumption. A lack of deposition by the precursor alone, or a window's upper end, is therefore no sign that it's stable. In the other limit, if its carbon can also become graphite with no barrier, which may be too easy, the precursor alone first goes on depositing at 575 °C in rev-vdW-DF2. Only bare C atoms and chains become graphite, so any other fragments can jam the face, and delay that by over 100 K.", "rev-vdW-DF2": 323.0, "r²SCAN+rVV10": 323.0, "optB88-vdW": 323.0}, {"member": "C54-TiSi₂(111)", "note": "None up to 923 K in RPBE. With shared crowding, 423 K. The precursor's carbon has no sink in the model's main runs, so any that stays shuts the face, and limits the growth by assumption. A lack of deposition by the precursor alone, or a window's upper end, is therefore no sign that it's stable. In the other limit, if its carbon can also become graphite with no barrier, which may be too easy, the precursor alone first goes on depositing at 575 °C in rev-vdW-DF2. Only bare C atoms and chains become graphite, so any other fragments can jam the face, and delay that by over 100 K.", "rev-vdW-DF2": 398.0, "r²SCAN+rVV10": 423.0, "optB88-vdW": 423.0}, {"member": "C54-TiSi₂(131)", "note": "None up to 923 K in RPBE. Perhaps lower in rev-vdW-DF2, r²SCAN+rVV10 and optB88-vdW. As the precursor lands, a ligand already lets go of much of its hold on the metal, so its binding includes that, and its first barriers aren't those of the whole molecule. Whether a search finds such a form is partly chance, and can make similar precursors' binding differ by over 2 eV. The precursor's carbon has no sink in the model's main runs, so any that stays shuts the face, and limits the growth by assumption. A lack of deposition by the precursor alone, or a window's upper end, is therefore no sign that it's stable. In the other limit, if its carbon can also become graphite with no barrier, which may be too easy, the precursor alone first goes on depositing at 400 °C in rev-vdW-DF2. Only bare C atoms and chains become graphite, so any other fragments can jam the face, and delay that by over 100 K.", "rev-vdW-DF2": 323.0, "r²SCAN+rVV10": 323.0, "optB88-vdW": 323.0}, {"member": "TiSi(210)", "note": "None up to 923 K in RPBE. Perhaps lower in rev-vdW-DF2, r²SCAN+rVV10 and optB88-vdW. The precursor's carbon has no sink in the model's main runs, so any that stays shuts the face, and limits the growth by assumption. A lack of deposition by the precursor alone, or a window's upper end, is therefore no sign that it's stable. In the other limit, if its carbon can also become graphite with no barrier, which may be too easy, the precursor alone first goes on depositing at 400 °C in rev-vdW-DF2. Only bare C atoms and chains become graphite, so any other fragments can jam the face, and delay that by over 100 K.", "rev-vdW-DF2": 323.0, "r²SCAN+rVV10": 323.0, "optB88-vdW": 323.0}], "agreement": {"margin": 25.0, "all methods": {"on_each_member's_sign": {"agree": 4, "disagree": 0}, "on_each_pair's_order": {"agree": 3, "disagree": 0, "too_close_to_tell": 3}}, "r²SCAN+rVV10 against rev-vdW-DF2": {"on_each_member's_sign": {"agree": 4, "disagree": 0}, "on_each_pair's_order": {"agree": 3, "disagree": 0, "too_close_to_tell": 3}, "mean_difference": 6.25, "mean_absolute_difference_as_percent_of_the_mean_size": 1.8, "mean_absolute_difference_in_changes_between_members_as_percent_of_their_mean_size": 33.3}, "optB88-vdW against rev-vdW-DF2": {"on_each_member's_sign": {"agree": 4, "disagree": 0}, "on_each_pair's_order": {"agree": 3, "disagree": 0, "too_close_to_tell": 3}, "mean_difference": 6.25, "mean_absolute_difference_as_percent_of_the_mean_size": 1.8, "mean_absolute_difference_in_changes_between_members_as_percent_of_their_mean_size": 33.3}}}, {"quantity": "the lowest temperature at which the precursor by itself goes on depositing if its carbon can also become graphite with no barrier, in K", "methods_and_checks": ["Our own mean-field simulations of thermal ALD on one face of the film, every 25 °C from 50 to 650 °C, with rate constants from plane-wave DFT: rev-vdW-DF2's structures and vibrations, and each functional's single points. Doses are 10 Pa of the precursor for 2 s and 100 Pa of each co-reactant for 10 s. optB88-vdW is close kin to rev-vdW-DF2, and RPBE has no dispersion, which can give a molecule a false barrier to landing. The model has only the film's own surface and buries free carbon only where a quantity says so, so it can miss the decomposition that ends a real window. It assumes that by-products never return, so that an uphill cycle can run, that a dose of Si or B limits itself, and that just one layer of a compound film can react in a cycle, and mixes freely. It also assumes that H and a co-reactant's own species don't crowd the precursor's, though in DFT's layers they do. Many windows rest on that, so a note gives rev-vdW-DF2's value with shared crowding where it differs. Each cycle has its own list of steps, whose choice can change a carbon-bearing precursor's growth hundreds of times, and decide whether there is any. A full layer can jam, since a step's products need their whole size in it, which can give a false lack of growth. Growth can be very sensitive to those sizes: making one residue 7% smaller cut one cycle's a hundredfold, and giving fragments that differ only in H their own sizes, in place of one, moved some onsets by over 200 K, in several functionals alike. Growth counts as the film's where it's near its composition, the precursor doesn't go on depositing with its residues, and no one foreign solid stays favoured, with over one atom a nm² of its foreign elements on the face, through all the doses (in unlimited growth, the precursor's) of the last cycle, or of most of the last ones where they swing. One usually is after some dose, so a real film may be impure. Growth doesn't count as self-limited where a longer dose of the precursor, or of a co-reactant with Al or Zn, was found to raise the deposit steeply, to several layers. All four functionals put every checked deposition from a halide, a carbonyl or RuO4 too far uphill, by about half of its enthalpy's mean size, so a lack of growth, or etching, may be false even where they agree. This model missed our pass mark against published processes (70% of each outcome right, and temperatures within 50 K, better than guessing their median and 75% in order). So did an earlier version, whose cases guided its changes. It ran at its own doses, on flat faces, and is fitted to no case, but wasn't built blind to any. Growth counted, self-limited or not, at any temperature that the paper tried, unless one foreign solid stayed favoured. The figures are rev-vdW-DF2's. Its new cases are too few for a pass. Of 6 processes that grew the metal, it grew it in 3, but all of those are just old cases with one more dose. In 6 that grew an oxide or a nitride, it grew no metal, but nothing else either. For 7 precursors, its temperatures of decomposition were a mean 219 K from the published ones (42% of the absolute temperature; +162 K with its sign), or 120 K (23%; +40 K) if their carbon can become graphite, against 85 K for guessing their median. Many of the published ones are only upper bounds, and one is disputed. On the old cases, which are no test of the changes, it grew the metal in 19 of the 24 that did (RPBE in 4, and rev-vdW-DF2 in 2 if every adsorbate crowds every other), and wrongly in 3 of the 11 that didn't. It was off by 78 K (16%; +58 K) in 18 lowest reported temperatures of growth, against 47 K for guessing, and by 267 K (50%; +255 K) in 8 of decomposition, or 126 K (24%; +37 K) with graphite, against 86 K. Temperatures outside 50 to 650 °C count as those ends, and without graphite 9 of the 15 precursors didn't decompose below 650 °C. Most of the processes that grew the metal burn the ligands of Ru, Rh or Ir, and none confirms the model's growth from a chloride, or of a silicide or an aluminide. The model also missed our pass mark on published processes for Co, Cu, Ni, Pt, W and four nitrides, with no silicide or aluminide among them. They were listed beforehand, but the model was then changed after runs on closely related cycles, and a few weren't calculated. In rev-vdW-DF2 it grew the metal in 13 of 15 that did (7 if every adsorbate crowds every other, and 4 in RPBE), though two of those were only a Cu precursor's own decomposition. The count stayed at 13 until more of nitrogen's steps were added, which made it 14, but that came after these results had been seen, so the gain is no test. It grew the metal in just 2 of 12 more that had been set aside as poorer tests. It grew a conducting nitride in 2 of 10 that did, and only from 450 °C. Of 28 that gave an oxide, another nitride or nothing, it wrongly grew the conductor in 11 (4 with that crowding), and nothing in 14. With O₂ or O₃ as the only co-reactant, all 12 processes of Co, Cu, Ni and W really gave oxides, but it gave the metal in 7. It was off by a mean 122 K (23% of the absolute temperature; +89 K with its sign) in 11 lowest reported temperatures of growth, most of all on the nitrides, against 79 K for guessing their median. In 11 temperatures of decomposition, many only bounds and none on Cu or Ni, it was off by 264 K (51%; +264 K), or 135 K (26%; +84 K) with graphite, against 66 K. Those figures count as 650 °C the 2 that didn't grow below that, and the 7 that didn't decompose (1 with graphite)."], "members": [{"member": "C49-TiSi₂(021)", "note": "No temperature can be given in RPBE. With shared crowding, none. The precursor's carbon has no sink in the model's main runs, so any that stays shuts the face, and limits the growth by assumption. A lack of deposition by the precursor alone, or a window's upper end, is therefore no sign that it's stable. In the other limit, if its carbon can also become graphite with no barrier, which may be too easy, the precursor alone first goes on depositing at 575 °C in rev-vdW-DF2. Only bare C atoms and chains become graphite, so any other fragments can jam the face, and delay that by over 100 K.", "rev-vdW-DF2": 848.0, "r²SCAN+rVV10": 923.0, "optB88-vdW": 848.0}, {"member": "C54-TiSi₂(111)", "note": "No temperature can be given in RPBE. With shared crowding, none. The precursor's carbon has no sink in the model's main runs, so any that stays shuts the face, and limits the growth by assumption. A lack of deposition by the precursor alone, or a window's upper end, is therefore no sign that it's stable. In the other limit, if its carbon can also become graphite with no barrier, which may be too easy, the precursor alone first goes on depositing at 575 °C in rev-vdW-DF2. Only bare C atoms and chains become graphite, so any other fragments can jam the face, and delay that by over 100 K.", "rev-vdW-DF2": 848.0, "r²SCAN+rVV10": 773.0, "optB88-vdW": 723.0}, {"member": "C54-TiSi₂(131)", "note": "No temperature can be given in RPBE. As the precursor lands, a ligand already lets go of much of its hold on the metal, so its binding includes that, and its first barriers aren't those of the whole molecule. Whether a search finds such a form is partly chance, and can make similar precursors' binding differ by over 2 eV. The precursor's carbon has no sink in the model's main runs, so any that stays shuts the face, and limits the growth by assumption. A lack of deposition by the precursor alone, or a window's upper end, is therefore no sign that it's stable. In the other limit, if its carbon can also become graphite with no barrier, which may be too easy, the precursor alone first goes on depositing at 400 °C in rev-vdW-DF2. Only bare C atoms and chains become graphite, so any other fragments can jam the face, and delay that by over 100 K.", "rev-vdW-DF2": 673.0, "r²SCAN+rVV10": 898.0, "optB88-vdW": 648.0}, {"member": "TiSi(210)", "note": "No temperature can be given in RPBE. With shared crowding, 648 K. The precursor's carbon has no sink in the model's main runs, so any that stays shuts the face, and limits the growth by assumption. A lack of deposition by the precursor alone, or a window's upper end, is therefore no sign that it's stable. In the other limit, if its carbon can also become graphite with no barrier, which may be too easy, the precursor alone first goes on depositing at 400 °C in rev-vdW-DF2. Only bare C atoms and chains become graphite, so any other fragments can jam the face, and delay that by over 100 K.", "rev-vdW-DF2": 673.0, "r²SCAN+rVV10": 873.0, "optB88-vdW": 548.0}], "agreement": {"margin": 25.0, "all methods": {"on_each_member's_sign": {"agree": 4, "disagree": 0}, "on_each_pair's_order": {"agree": 1, "disagree": 2, "too_close_to_tell": 3}}, "r²SCAN+rVV10 against rev-vdW-DF2": {"on_each_member's_sign": {"agree": 4, "disagree": 0}, "on_each_pair's_order": {"agree": 1, "disagree": 2, "too_close_to_tell": 3}, "mean_difference": 106.0, "mean_absolute_difference_as_percent_of_the_mean_size": 18.9, "mean_absolute_difference_in_changes_between_members_as_percent_of_their_mean_size": 146.4}, "optB88-vdW against rev-vdW-DF2": {"on_each_member's_sign": {"agree": 4, "disagree": 0}, "on_each_pair's_order": {"agree": 4, "disagree": 0, "too_close_to_tell": 2}, "mean_difference": -68.8, "mean_absolute_difference_as_percent_of_the_mean_size": 9.0, "mean_absolute_difference_in_changes_between_members_as_percent_of_their_mean_size": 67.9}}}, {"quantity": "the width of the film's window of self-limited growth up to 400 °C, in K (25 for each temperature in it)", "methods_and_checks": ["Our own mean-field simulations of thermal ALD on one face of the film, every 25 °C from 50 to 650 °C, with rate constants from plane-wave DFT: rev-vdW-DF2's structures and vibrations, and each functional's single points. Doses are 10 Pa of the precursor for 2 s and 100 Pa of each co-reactant for 10 s. optB88-vdW is close kin to rev-vdW-DF2, and RPBE has no dispersion, which can give a molecule a false barrier to landing. The model has only the film's own surface and buries free carbon only where a quantity says so, so it can miss the decomposition that ends a real window. It assumes that by-products never return, so that an uphill cycle can run, that a dose of Si or B limits itself, and that just one layer of a compound film can react in a cycle, and mixes freely. It also assumes that H and a co-reactant's own species don't crowd the precursor's, though in DFT's layers they do. Many windows rest on that, so a note gives rev-vdW-DF2's value with shared crowding where it differs. Each cycle has its own list of steps, whose choice can change a carbon-bearing precursor's growth hundreds of times, and decide whether there is any. A full layer can jam, since a step's products need their whole size in it, which can give a false lack of growth. Growth can be very sensitive to those sizes: making one residue 7% smaller cut one cycle's a hundredfold, and giving fragments that differ only in H their own sizes, in place of one, moved some onsets by over 200 K, in several functionals alike. Growth counts as the film's where it's near its composition, the precursor doesn't go on depositing with its residues, and no one foreign solid stays favoured, with over one atom a nm² of its foreign elements on the face, through all the doses (in unlimited growth, the precursor's) of the last cycle, or of most of the last ones where they swing. One usually is after some dose, so a real film may be impure. Growth doesn't count as self-limited where a longer dose of the precursor, or of a co-reactant with Al or Zn, was found to raise the deposit steeply, to several layers. All four functionals put every checked deposition from a halide, a carbonyl or RuO4 too far uphill, by about half of its enthalpy's mean size, so a lack of growth, or etching, may be false even where they agree. This model missed our pass mark against published processes (70% of each outcome right, and temperatures within 50 K, better than guessing their median and 75% in order). So did an earlier version, whose cases guided its changes. It ran at its own doses, on flat faces, and is fitted to no case, but wasn't built blind to any. Growth counted, self-limited or not, at any temperature that the paper tried, unless one foreign solid stayed favoured. The figures are rev-vdW-DF2's. Its new cases are too few for a pass. Of 6 processes that grew the metal, it grew it in 3, but all of those are just old cases with one more dose. In 6 that grew an oxide or a nitride, it grew no metal, but nothing else either. For 7 precursors, its temperatures of decomposition were a mean 219 K from the published ones (42% of the absolute temperature; +162 K with its sign), or 120 K (23%; +40 K) if their carbon can become graphite, against 85 K for guessing their median. Many of the published ones are only upper bounds, and one is disputed. On the old cases, which are no test of the changes, it grew the metal in 19 of the 24 that did (RPBE in 4, and rev-vdW-DF2 in 2 if every adsorbate crowds every other), and wrongly in 3 of the 11 that didn't. It was off by 78 K (16%; +58 K) in 18 lowest reported temperatures of growth, against 47 K for guessing, and by 267 K (50%; +255 K) in 8 of decomposition, or 126 K (24%; +37 K) with graphite, against 86 K. Temperatures outside 50 to 650 °C count as those ends, and without graphite 9 of the 15 precursors didn't decompose below 650 °C. Most of the processes that grew the metal burn the ligands of Ru, Rh or Ir, and none confirms the model's growth from a chloride, or of a silicide or an aluminide. The model also missed our pass mark on published processes for Co, Cu, Ni, Pt, W and four nitrides, with no silicide or aluminide among them. They were listed beforehand, but the model was then changed after runs on closely related cycles, and a few weren't calculated. In rev-vdW-DF2 it grew the metal in 13 of 15 that did (7 if every adsorbate crowds every other, and 4 in RPBE), though two of those were only a Cu precursor's own decomposition. The count stayed at 13 until more of nitrogen's steps were added, which made it 14, but that came after these results had been seen, so the gain is no test. It grew the metal in just 2 of 12 more that had been set aside as poorer tests. It grew a conducting nitride in 2 of 10 that did, and only from 450 °C. Of 28 that gave an oxide, another nitride or nothing, it wrongly grew the conductor in 11 (4 with that crowding), and nothing in 14. With O₂ or O₃ as the only co-reactant, all 12 processes of Co, Cu, Ni and W really gave oxides, but it gave the metal in 7. It was off by a mean 122 K (23% of the absolute temperature; +89 K with its sign) in 11 lowest reported temperatures of growth, most of all on the nitrides, against 79 K for guessing their median. In 11 temperatures of decomposition, many only bounds and none on Cu or Ni, it was off by 264 K (51%; +264 K), or 135 K (26%; +84 K) with graphite, against 66 K. Those figures count as 650 °C the 2 that didn't grow below that, and the 7 that didn't decompose (1 with graphite)."], "members": [{"member": "C49-TiSi₂(021)", "note": "The precursor's carbon has no sink in the model's main runs, so any that stays shuts the face, and limits the growth by assumption. A lack of deposition by the precursor alone, or a window's upper end, is therefore no sign that it's stable. In the other limit, if its carbon can also become graphite with no barrier, which may be too easy, the precursor alone first goes on depositing at 575 °C in rev-vdW-DF2. Only bare C atoms and chains become graphite, so any other fragments can jam the face, and delay that by over 100 K.", "rev-vdW-DF2": 0.0, "r²SCAN+rVV10": 0.0, "optB88-vdW": 0.0, "RPBE": 0.0}, {"member": "C54-TiSi₂(111)", "note": "The precursor's carbon has no sink in the model's main runs, so any that stays shuts the face, and limits the growth by assumption. A lack of deposition by the precursor alone, or a window's upper end, is therefore no sign that it's stable. In the other limit, if its carbon can also become graphite with no barrier, which may be too easy, the precursor alone first goes on depositing at 575 °C in rev-vdW-DF2. Only bare C atoms and chains become graphite, so any other fragments can jam the face, and delay that by over 100 K. Near or below the simulated amounts of Si*, DFT's layers rebuild the face or react, so their saturation is unsure, and a real face may go on reacting.", "rev-vdW-DF2": 0.0, "r²SCAN+rVV10": 0.0, "optB88-vdW": 0.0, "RPBE": 0.0}, {"member": "C54-TiSi₂(131)", "note": "As the precursor lands, a ligand already lets go of much of its hold on the metal, so its binding includes that, and its first barriers aren't those of the whole molecule. Whether a search finds such a form is partly chance, and can make similar precursors' binding differ by over 2 eV. The precursor's carbon has no sink in the model's main runs, so any that stays shuts the face, and limits the growth by assumption. A lack of deposition by the precursor alone, or a window's upper end, is therefore no sign that it's stable. In the other limit, if its carbon can also become graphite with no barrier, which may be too easy, the precursor alone first goes on depositing at 400 °C in rev-vdW-DF2. Only bare C atoms and chains become graphite, so any other fragments can jam the face, and delay that by over 100 K. Near or below the simulated amounts of Si*, DFT's layers rebuild the face or react, so their saturation is unsure, and a real face may go on reacting.", "rev-vdW-DF2": 0.0, "r²SCAN+rVV10": 0.0, "optB88-vdW": 0.0, "RPBE": 0.0}, {"member": "TiSi(210)", "note": "The precursor's carbon has no sink in the model's main runs, so any that stays shuts the face, and limits the growth by assumption. A lack of deposition by the precursor alone, or a window's upper end, is therefore no sign that it's stable. In the other limit, if its carbon can also become graphite with no barrier, which may be too easy, the precursor alone first goes on depositing at 400 °C in rev-vdW-DF2. Only bare C atoms and chains become graphite, so any other fragments can jam the face, and delay that by over 100 K.", "rev-vdW-DF2": 0.0, "r²SCAN+rVV10": 0.0, "optB88-vdW": 0.0, "RPBE": 0.0}], "agreement": {"margin": 25.0, "all methods but RPBE": {"on_each_member's_sign": {"agree": 0, "disagree": 0, "too_close_to_tell": 4}, "on_each_pair's_order": {"agree": 0, "disagree": 0, "too_close_to_tell": 6}}, "all methods": {"on_each_member's_sign": {"agree": 0, "disagree": 0, "too_close_to_tell": 4}, "on_each_pair's_order": {"agree": 0, "disagree": 0, "too_close_to_tell": 6}}, "r²SCAN+rVV10 against rev-vdW-DF2": {"on_each_member's_sign": {"agree": 0, "disagree": 0, "too_close_to_tell": 4}, "on_each_pair's_order": {"agree": 0, "disagree": 0, "too_close_to_tell": 6}, "mean_difference": 0.0, "mean_absolute_difference_as_percent_of_the_mean_size": null, "mean_absolute_difference_in_changes_between_members_as_percent_of_their_mean_size": null}, "optB88-vdW against rev-vdW-DF2": {"on_each_member's_sign": {"agree": 0, "disagree": 0, "too_close_to_tell": 4}, "on_each_pair's_order": {"agree": 0, "disagree": 0, "too_close_to_tell": 6}, "mean_difference": 0.0, "mean_absolute_difference_as_percent_of_the_mean_size": null, "mean_absolute_difference_in_changes_between_members_as_percent_of_their_mean_size": null}, "RPBE against rev-vdW-DF2": {"on_each_member's_sign": {"agree": 0, "disagree": 0, "too_close_to_tell": 4}, "on_each_pair's_order": {"agree": 0, "disagree": 0, "too_close_to_tell": 6}, "mean_difference": 0.0, "mean_absolute_difference_as_percent_of_the_mean_size": null, "mean_absolute_difference_in_changes_between_members_as_percent_of_their_mean_size": null}}}]}